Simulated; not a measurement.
{"material": "Fm-3m Co₂MnAl(110) on F-43m LiAlSi(110)", "family": "metals on semiconductors and insulators", "design": {"substrate": "LiAlSi", "film": "Co2MnAl", "fit": 1}, "method": "One abrupt interface between two stoichiometric slabs in vacuum, at 0 K, with the film strained to the substrate. Indices are on the axes of each space group's standard setting. Each crystal was relaxed beforehand in r²SCAN+rVV10 in VASP. The learned potential PET-MAD ranked its faces and endings, and with D3 chose the arrangement, and but for magnetic metals and some other magnets set the film's thinning and inner displacements and each slab's far face, which DFT holds as they are. r²SCAN+rVV10 in our DFT code (PAW, 480 eV, dipole correction) relaxed up to 6 Å on each side of the interface, and the same atoms of each slab alone, for up to three pairs of endings. The values are those of the pair with the highest work of separation less the cost of its two cuts, which is the potential's less what the bare slabs gain in DFT. Band edges are those of the unstrained bulk crystals in HSE06, plus any spin–orbit shift from r²SCAN in VASP, lined up by the atoms' potentials in each slab's middle, and followed to the interface along any field there.", "check_against_measurements": {"summary": "The barriers were compared with published measurements on 249 pairs, whatever face was measured and with a pair's two barriers related by its measured gap, and were 0.45 eV off for electrons and 0.53 for holes (root mean square), with the largest misses on wide gaps. Their differences between two substrates under one metal beat predicting none, though for electrons only narrowly without the gaps of over 5 eV, but those between two metals on one substrate didn't: they were 0.44 eV off against 0.38, though 70% of those measured at 0.2 eV or more had the right sign. The works were compared with those of 62 pairs, mostly from liquid drops on ceramics or glass and then raised by 28% (the median by which the solid metals' calculated surface energies exceed their liquids' measured surface tensions), and were 0.76 J/m² too high on average, most of all on nitrides, SiC and diamond, and their differences were worse than predicting none (1.04 against 0.54 J/m²). The dipole is unchecked. Where two metals' barriers were calculated to differ by 0.65 eV or more, the measured difference was typically a third of that, so a ranking of metals is the calculation's, and may not hold in real contacts. The 25 electron barriers that were calculated at 0.6 eV or less, with 1.5 eV or more for holes, were 0.5 eV too low on average. About a fifth of the library was added after this comparison: most of its magnets, ordered alloys and semimetals, every crystal of over 24 atoms, and those with Pr, Nd or a noble gas. Eleven electron barriers with those metals, seven of them Cr's, were then 0.77 eV off, or 0.43 without Cr on BN, which was 2.2 eV too low. Three more were stopped unfinished.", "properties": {"electron barrier": {"bar": "missed, with an error in a change of substrate of 0.63 eV, against a bar of 0.40 and 1.31 for predicting no change", "least_change_taken_as_resolved": "0.65 eV"}, "hole barrier": {"bar": "missed, with an error in a change of substrate of 0.80 eV, against a bar of 0.40 and 1.71 for predicting no change", "least_change_taken_as_resolved": "0.8 eV"}}, "failed": {"a barrier's change between two metals on one substrate": "an error of 0.44 eV, against a bar of 0.40 and 0.38 for predicting no change", "work of separation": "an error in a change of 1.04 J/m², against a bar of 0.45 and 0.54 for predicting no change"}}, "known_limit": "Against measurements of liquid metals on crystals with a gap, this method's works of separation did worse than predicting no change. They are those of ideal, clean faces, and can be many times the measured ones, above all on diamond, SiC and nitrides. Our DFT code often warns that a k-mesh, which is shifted off Γ, lacks the crystal's symmetry. For 107 bulk crystals with that warning, the HSE06 gaps were within 0.1 eV of VASP's. Its effect on the slabs is untested.", "warnings": ["r²SCAN often makes a magnetic metal's moments too large, as it may Co₂MnAl's.", "Nothing tests how far the two crystals would react in time, or whether this interface could be grown. Other faces, endings or oxygen contents can give very different values."], "substrate": {"formula": "LiAlSi", "space_group": "F-43m", "lattice_lengths_A": [5.909, 5.909, 5.909], "face": "(110)", "cells_in_the_ending": 1, "outer_planes_before_relaxing": "LiAlSi, LiAlSi at 2.1 Å", "on_the_relaxed_bare_face": "each element's outermost atom lies at a depth of 0.0 Å for Li, 0.3 Å for Si and 0.8 Å for Al", "hse06_gap_eV": 0.46, "r2scan_rvv10_gap_without_spin_orbit_coupling_eV": 0.27, "spin_orbit_coupling_included": false, "bare_ionisation_energy_eV": 4.07, "bare_electron_affinity_eV": 3.6}, "film": {"formula": "Co2MnAl", "space_group": "Fm-3m", "lattice_lengths_A": [5.646, 5.646, 5.646], "face": "(110)", "cells_in_the_ending": 1, "outer_planes_before_relaxing": "Co₂MnAl, Co₂MnAl at 2.0 Å", "on_the_relaxed_bare_face": "each element's outermost atom lies at a depth of 0.0 Å for Co, 0.1 Å for Mn and 0.1 Å for Al", "note": "The lattice lengths are the unstrained crystal's, and the bare levels the strained film's.", "bare_work_function_eV": 4.64}, "fit": "1 cell of Co₂MnAl(110) on 1 of LiAlSi(110), with [1-10] along [1-10], in 24.7 Å² and 57 atoms; the film is strained by +4.7% and +4.7% in the plane and −5.1% along its normal", "values": {"electron_barrier_eV": 0.18, "hole_barrier_eV": 0.28, "work_of_separation_J_per_m2": 3.02, "shortest_distance_across_A": 2.4, "interface_dipole_eV": 0.85}, "standard_errors": {}, "definitions": {"electron_barrier_eV": "The substrate's conduction edge less the Fermi level.", "hole_barrier_eV": "The Fermi level less the substrate's valence edge.", "work_of_separation_J_per_m2": "The energy to part the interface into two relaxed slabs, with the film still strained.", "shortest_distance_across_A": "The shortest distance between an atom of the substrate and one of the film.", "interface_dipole_eV": "How far joining raises the film's levels against the substrate's, from where a common vacuum level puts them."}, "search": ["the learned potential PET-MAD, with D3's dispersion, relaxed 32 placings, and has a work of separation of 3.12 J/m² for this one", "LiAlSi ends, before relaxing and in one cell of its face, in LiAlSi, LiAlSi at 2.1 Å", "Co₂MnAl ends, before relaxing and in one cell of its face, in Co₂MnAl, Co₂MnAl at 2.0 Å", "the potential has no spin, and was given Ni in place of Co and Cr in place of Mn", "in the search, magnetic Co₂MnAl kept its bulk's structure throughout"], "other_endings": [], "bonding": "shortest distance across 2.40 Å (Co–Al, the film's atom first); contacts within 1.17 times their covalent radii and 0.7 Å of both atoms' shortest: Co–Al 8.1 per nm² at 2.40–2.44 Å, Co–Li 8.1 per nm² at 2.45–2.52 Å, Mn–Si 4.1 per nm² at 2.47 Å, Al–Si 4.1 per nm² at 2.53 Å, Co–Si 4.1 per nm² at 2.68 Å, Mn–Al 8.1 per nm² at 2.80–2.93 Å", "magnetism": ["bulk Co₂MnAl is ferromagnetic, with 0.8 µB on Co and 2.9 µB on Mn and 4.1 µB for each formula unit, which came lowest from 10 collinear starts in VASP's r²SCAN before it was relaxed, by 54 meV for each magnetic atom; longer and non-collinear orders weren't tried, and the real crystal's may differ", "in our DFT code's spheres, which differ from VASP's, its magnetic atoms nearest the interface have 1.2 to 1.3 µB on Co and 3.2 µB on Mn, against 1.6 µB on Co and 3.5 µB on Mn at the bare face; inside the slab they have 0.9 µB on Co and 2.9 µB on Mn", "with spins started as in the bulk, the joined cell has 30.0 µB, and its parts 31.3"], "moments_of_the_structures_atoms_bohr_magnetons": [-0.0, -0.0, -0.0, -0.0, -0.0, -0.0, -0.0, -0.0, -0.0, -0.0, -0.0, -0.0, -0.0, -0.0, -0.0, -0.0, -0.0, -0.0, -0.0, -0.0, -0.0, -0.0, -0.0, -0.0, 0.0, -0.0, -0.0, -0.0, -0.01, -0.0, -0.02, -0.02, -0.02, 1.51, 1.52, 3.54, -0.11, 1.08, 1.05, 2.94, -0.1, 0.89, 0.89, 2.94, -0.09, 0.97, 0.85, 2.99, -0.1, 0.96, 1.15, 3.09, -0.1, 1.34, 1.25, 3.25, -0.07], "structure": {"cell_A": [[4.178, 0.0, 0.0], [0.0, 5.909, 0.0], [0.0, 0.0, 46.08]], "symbols": "Li Al Si Li Al Si Li Al Si Li Al Si Li Al Si Li Al Si Li Al Si Li Al Si Li Al Si Li Al Si Li Al Si Co Co Mn Al Co Co Mn Al Co Co Mn Al Co Co Mn Al Co Co Mn Al Co Co Mn Al", "substrate_atoms": 33, "positions_from_the_learned_potential_A": [[0.0, 0.16, 6.74], [0.0, 3.34, 7.52], [2.09, 4.47, 6.99], [2.09, 2.92, 9.19], [2.09, 5.86, 9.09], [0.0, 1.43, 9.12], [0.0, 0.01, 11.23], [0.0, 2.97, 11.21], [2.09, 4.44, 11.24], [2.09, 2.95, 13.3], [2.09, 0.0, 13.3], [0.0, 1.48, 13.3], [4.18, 5.91, 15.39], [0.0, 2.95, 15.39], [2.09, 4.43, 15.39], [2.09, 2.95, 17.48], [2.09, 0.0, 17.48], [0.0, 1.48, 17.48], [0.0, 0.0, 19.57], [4.18, 2.95, 19.57], [2.09, 4.43, 19.57], [2.09, 2.95, 21.66], [2.09, 5.91, 21.66], [4.18, 1.48, 21.66], [4.18, 5.89, 23.72], [0.0, 2.95, 23.73], [2.09, 4.43, 23.74], [2.08, 2.99, 25.84], [2.09, 0.01, 25.8], [0.0, 1.49, 25.78], [0.01, 0.12, 27.84], [4.17, 2.9, 27.93], [2.05, 4.45, 27.92], [2.22, 1.6, 39.34], [2.22, 4.56, 39.34], [0.13, 0.13, 39.34], [0.13, 3.08, 39.34], [0.13, 4.56, 37.45], [0.13, 1.6, 37.45], [2.22, 3.08, 37.45], [2.22, 0.13, 37.45], [2.22, 1.6, 35.56], [2.22, 4.56, 35.56], [0.13, 0.13, 35.56], [0.13, 3.08, 35.56], [0.13, 4.56, 33.66], [0.13, 1.6, 33.66], [2.22, 3.08, 33.66], [2.22, 0.13, 33.66], [2.22, 1.6, 31.77], [2.22, 4.56, 31.77], [0.13, 0.13, 31.77], [0.13, 3.08, 31.77], [0.13, 4.56, 29.88], [0.13, 1.6, 29.88], [2.22, 3.08, 29.88], [2.22, 0.13, 29.88]], "relaxed_positions_A": [[0.0, 0.16, 6.74], [0.0, 3.34, 7.52], [2.09, 4.47, 6.99], [2.09, 2.92, 9.19], [2.09, 5.86, 9.09], [0.0, 1.43, 9.12], [0.0, 0.01, 11.23], [0.0, 2.97, 11.21], [2.09, 4.44, 11.24], [2.09, 2.95, 13.3], [2.09, 0.0, 13.3], [0.0, 1.48, 13.3], [4.18, 5.91, 15.39], [0.0, 2.95, 15.39], [2.09, 4.43, 15.39], [2.09, 2.95, 17.48], [2.09, 0.0, 17.48], [0.0, 1.48, 17.48], [0.0, 0.0, 19.57], [4.18, 2.95, 19.57], [2.09, 4.43, 19.57], [2.09, 2.95, 21.66], [2.09, 5.91, 21.66], [4.18, 1.48, 21.66], [4.18, 5.91, 23.74], [0.0, 2.96, 23.74], [2.09, 4.44, 23.76], [2.09, 2.98, 25.87], [2.1, 0.01, 25.86], [0.01, 1.49, 25.82], [-0.0, 0.09, 27.86], [4.17, 2.82, 27.99], [2.09, 4.44, 27.99], [2.18, 1.49, 39.57], [2.18, 4.45, 39.57], [0.09, 0.01, 39.57], [0.09, 2.97, 39.57], [0.09, 4.45, 37.68], [0.09, 1.49, 37.68], [2.18, 2.97, 37.68], [2.18, 0.01, 37.68], [2.18, 1.49, 35.78], [2.18, 4.45, 35.78], [0.09, 0.01, 35.78], [0.09, 2.97, 35.78], [0.09, 4.43, 33.84], [0.09, 1.5, 33.83], [2.17, 2.97, 33.84], [2.18, 0.01, 33.83], [2.17, 1.51, 31.9], [2.17, 4.44, 31.87], [0.08, -0.01, 31.89], [0.08, 3.0, 31.86], [0.08, 4.47, 29.78], [0.07, 1.47, 29.97], [2.17, 2.92, 29.94], [2.17, 0.07, 29.99]], "largest_force_eV_per_A": 0.055}, "run_times": ["structure search with the learned potential PET-MAD and D3 (57 atoms): 105 s on 16 vCPUs (AMD EPYC).", "r²SCAN+rVV10 potentials and edges of a bulk crystal in our DFT code (3 atoms): 9 s on 16 vCPUs (Intel Xeon).", "HSE06 band edges of a bulk crystal in our DFT code (3 atoms): 5 s on 16 vCPUs (AMD EPYC).", "r²SCAN+rVV10 relaxation of a slab in our DFT code, 3 runs (24 to 57 atoms): 47 to 289 s each on 16 vCPUs (AMD EPYC, Intel Xeon).", "r²SCAN+rVV10 single point of a slab in our DFT code, 3 runs (24 to 57 atoms): 14 to 235 s each on 16 vCPUs (AMD EPYC, Intel Xeon)."]}